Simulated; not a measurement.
{"material": "Pca2₁ ZrO₂(100) on R-3c RhF₃(01-12)", "family": "junctions of semiconductors and insulators", "design": {"substrate": "RhF3", "film": "ZrO2 Pca2_1", "fit": 1}, "method": "One abrupt interface between two stoichiometric slabs in vacuum, at 0 K, with the film strained to the substrate. Indices are on the axes of each space group's standard setting. Each crystal was relaxed beforehand in r²SCAN+rVV10 in VASP. The learned potential PET-MAD ranked its faces and endings, and with D3 chose the arrangement, and but for magnetic metals and some other magnets set the film's thinning and inner displacements and each slab's far face, which DFT holds as they are. r²SCAN+rVV10 in our DFT code (PAW, 480 eV, dipole correction) relaxed up to 6 Å on each side of the interface, and the same atoms of each slab alone, for up to three pairs of endings. The values are those of the pair with the highest work of separation less the cost of its two cuts, which is the potential's less what the bare slabs gain in DFT. Band edges are those of the unstrained bulk crystals in HSE06, plus any spin–orbit shift from r²SCAN in VASP, lined up by the atoms' potentials in each slab's middle, and followed to the interface along any field there.", "check_against_measurements": {"summary": "The valence offsets were compared with published measurements on 103 pairs, whatever face was measured, and the conduction offsets on 40, many of them derived from measured gaps. They were 0.91 and 0.93 eV off (root mean square). Half of the valence offsets were within 0.38 eV, but 19 missed by over 1 eV, and the worst by 3.9 eV. Sorted afterwards, those with a face that is said to be made neutral by a partly filled plane, or with a warning of a field, did no better than predicting no change, and those with a gap of over 6 eV were about 1.2 eV off. The work and the dipole are unchecked. About a fifth of the library was added after this comparison: most of its magnets, ordered alloys and semimetals, every crystal of over 24 atoms, and those with Pr, Nd or a noble gas.", "properties": {"valence offset": {"bar": "missed, with a mean error in a change of 0.92 eV, against a bar of 0.35 and 1.76 for predicting no change", "least_change_taken_as_resolved": "0.95 eV"}, "conduction offset": {"bar": "missed, with a mean error in a change of 0.70 eV, against a bar of 0.35 and 1.42 for predicting no change", "least_change_taken_as_resolved": "0.95 eV"}}}, "known_limit": "Our DFT code often warns that a k-mesh, which is shifted off Γ, lacks the crystal's symmetry. For 107 bulk crystals with that warning, the HSE06 gaps were within 0.1 eV of VASP's. Its effect on the slabs is untested.", "warnings": ["Nothing tests how far the two crystals would react in time, or whether this interface could be grown. Other faces, endings or oxygen contents can give very different values."], "caution": "Some of these results are doubtful; see the notes after them.", "substrate": {"formula": "RhF3", "space_group": "R-3c", "lattice_lengths_A": [4.837, 4.837, 13.542], "face": "(01-12)", "cells_in_the_ending": 1, "outer_planes_before_relaxing": "F, F₂ at 1.2 Å, Rh₂ at 1.8 Å, F₂ at 2.4 Å (the cut goes through a plane of F₂, and leaves it partly filled, with F)", "on_the_relaxed_bare_face": "each element's outermost atom lies at a depth of 0.0 Å for F and 1.7 Å for Rh", "hse06_gap_eV": 3.2, "r2scan_rvv10_gap_without_spin_orbit_coupling_eV": 1.43, "spin_orbit_coupling_included": true, "bare_ionisation_energy_eV": 9.55, "bare_electron_affinity_eV": 6.35}, "film": {"formula": "ZrO2", "space_group": "Pca2_1", "lattice_lengths_A": [5.272, 5.064, 5.085], "face": "(100)", "cells_in_the_ending": 1, "outer_planes_before_relaxing": "O, O at 0.5 Å, Zr at 1.1 Å, Zr at 1.4 Å (the cut goes through a plane of O₂, and leaves it partly filled, with O)", "on_the_relaxed_bare_face": "each element's outermost atom lies at a depth of 0.0 Å for O and 0.9 Å for Zr", "note": "The lattice lengths are the unstrained crystal's, and the bare levels the strained film's.", "hse06_gap_eV": 5.5, "r2scan_rvv10_gap_without_spin_orbit_coupling_eV": 4.39, "spin_orbit_coupling_included": true, "bare_ionisation_energy_eV": 8.54, "bare_electron_affinity_eV": 3.04}, "fit": "1 cell of ZrO₂(100) on 1 of RhF₃(01-12), with [010] along [2-1-10], in 25.7 Å² and 98 atoms; the film is strained by +4.4% and −4.5% in the plane and +0.6% along its normal", "values": {"valence_offset_eV": 0.12, "conduction_offset_eV": 2.41, "work_of_separation_J_per_m2": 2.35, "shortest_distance_across_A": 2.0, "interface_dipole_eV": -0.89, "alignment": "between types I and II, as the two valence edges are nearly level"}, "standard_errors": {}, "definitions": {"valence_offset_eV": "The film's valence edge less the substrate's.", "conduction_offset_eV": "The film's conduction edge less the substrate's.", "work_of_separation_J_per_m2": "The energy to part the interface into two relaxed slabs, with the film still strained.", "shortest_distance_across_A": "The shortest distance between an atom of the substrate and one of the film.", "interface_dipole_eV": "How far joining raises the film's levels against the substrate's, from where a common vacuum level puts them."}, "search": ["the learned potential PET-MAD, with D3's dispersion, relaxed 32 placings, and has a work of separation of 2.31 J/m² for this one", "RhF₃ ends, before relaxing and in one cell of its face, in F, F₂ at 1.2 Å, Rh₂ at 1.8 Å, F₂ at 2.4 Å (the cut goes through a plane of F₂, and leaves it partly filled, with F)", "ZrO₂ ends, before relaxing and in one cell of its face, in O, O at 0.5 Å, Zr at 1.1 Å, Zr at 1.4 Å (the cut goes through a plane of O₂, and leaves it partly filled, with O)"], "other_endings": [], "bonding": "shortest distance across 2.00 Å (O–Rh, the film's atom first); contacts within 1.17 times their covalent radii and 0.7 Å of both atoms' shortest: O–Rh 3.9 per nm² at 2.00 Å, Zr–F 11.7 per nm² at 2.28–2.39 Å", "structure": {"cell_A": [[4.837, 0.0, 0.0], [0.0, 5.308, 0.0], [0.0, 0.0, 57.6]], "symbols": "F F F Rh Rh F F F F F F Rh Rh F F F F F F Rh Rh F F F F F F Rh Rh F F F F F F Rh Rh F F F F F F Rh Rh F F F F F F Rh Rh F F F O O Zr Zr O O O O Zr Zr O O O O Zr Zr O O O O Zr Zr O O O O Zr Zr O O O O Zr Zr O O O O Zr Zr O O", "substrate_atoms": 56, "positions_from_the_learned_potential_A": [[3.96, 2.93, 7.18], [1.49, 3.68, 8.22], [0.72, 1.02, 8.21], [4.74, 2.7, 8.87], [2.31, 0.04, 8.88], [3.14, 1.74, 9.49], [3.96, 4.41, 9.48], [1.56, 5.14, 10.68], [0.8, 2.49, 10.68], [4.04, 0.55, 11.84], [3.22, 3.2, 11.85], [2.42, 4.91, 12.45], [0.0, 2.25, 12.46], [0.79, 3.96, 13.07], [1.63, 1.3, 13.07], [4.0, 2.03, 14.24], [3.25, 4.68, 14.24], [1.63, 2.75, 15.41], [0.79, 0.09, 15.41], [0.0, 1.8, 16.02], [2.42, 4.45, 16.02], [3.21, 0.85, 16.64], [4.05, 3.51, 16.64], [1.58, 4.23, 17.8], [0.84, 1.58, 17.8], [4.05, 4.95, 18.97], [3.21, 2.3, 18.97], [2.42, 4.0, 19.58], [0.0, 1.35, 19.58], [0.79, 3.06, 20.2], [1.63, 0.4, 20.2], [4.0, 1.13, 21.36], [3.25, 3.78, 21.36], [1.63, 1.85, 22.53], [0.79, 4.5, 22.53], [0.0, 0.9, 23.15], [2.42, 3.55, 23.15], [3.21, 5.26, 23.76], [4.05, 2.61, 23.76], [1.58, 3.33, 24.93], [0.84, 0.68, 24.93], [4.05, 4.05, 26.09], [3.21, 1.4, 26.09], [2.43, 3.1, 26.7], [0.0, 0.45, 26.71], [0.81, 2.15, 27.32], [1.63, 4.81, 27.32], [4.03, 0.2, 28.52], [3.26, 2.87, 28.47], [1.69, 1.03, 29.62], [0.85, 3.67, 29.69], [0.11, 0.1, 30.25], [2.44, 2.72, 30.32], [3.35, 4.36, 30.99], [4.18, 1.86, 30.77], [1.09, 0.07, 32.02], [1.5, 0.14, 50.42], [3.95, 2.97, 50.22], [0.38, 1.51, 49.5], [2.71, 4.24, 49.28], [3.75, 0.57, 48.62], [1.44, 2.82, 48.36], [1.43, 0.19, 47.8], [3.72, 3.32, 47.45], [2.66, 1.56, 46.88], [0.39, 4.25, 46.52], [4.26, 0.78, 45.97], [1.71, 2.87, 45.54], [1.72, 0.22, 45.2], [4.29, 3.5, 44.72], [0.41, 1.56, 44.21], [2.62, 4.21, 43.84], [3.59, 0.84, 43.33], [1.31, 2.87, 42.79], [1.31, 0.22, 42.61], [3.59, 3.5, 42.07], [2.63, 1.56, 41.56], [0.41, 4.21, 41.19], [4.29, 0.85, 40.68], [1.73, 2.87, 40.14], [1.73, 0.22, 39.95], [4.29, 3.5, 39.42], [0.41, 1.56, 38.9], [2.62, 4.21, 38.54], [3.59, 0.84, 38.03], [1.32, 2.87, 37.51], [1.32, 0.2, 37.29], [3.59, 3.51, 36.74], [2.63, 1.56, 36.23], [0.41, 4.23, 35.89], [4.3, 0.86, 35.43], [1.71, 2.89, 34.87], [1.67, 0.21, 34.61], [4.3, 3.44, 33.99], [0.38, 1.6, 33.54], [2.65, 4.27, 33.27], [3.64, 0.66, 32.92], [1.74, 2.72, 32.18]], "relaxed_positions_A": [[3.96, 2.93, 7.18], [1.49, 3.68, 8.22], [0.72, 1.02, 8.21], [4.74, 2.7, 8.87], [2.31, 0.04, 8.88], [3.14, 1.74, 9.49], [3.96, 4.41, 9.48], [1.56, 5.14, 10.68], [0.8, 2.49, 10.68], [4.04, 0.55, 11.84], [3.22, 3.2, 11.85], [2.42, 4.91, 12.45], [0.0, 2.25, 12.46], [0.79, 3.96, 13.07], [1.63, 1.3, 13.07], [4.0, 2.03, 14.24], [3.25, 4.68, 14.24], [1.63, 2.75, 15.41], [0.79, 0.09, 15.41], [0.0, 1.8, 16.02], [2.42, 4.45, 16.02], [3.21, 0.85, 16.64], [4.05, 3.51, 16.64], [1.58, 4.23, 17.8], [0.84, 1.58, 17.8], [4.05, 4.95, 18.97], [3.21, 2.3, 18.97], [2.42, 4.0, 19.58], [0.0, 1.35, 19.58], [0.79, 3.06, 20.2], [1.63, 0.4, 20.2], [4.0, 1.13, 21.36], [3.25, 3.78, 21.36], [1.63, 1.85, 22.53], [0.79, 4.5, 22.53], [0.0, 0.9, 23.15], [2.42, 3.55, 23.15], [3.21, 5.26, 23.76], [4.05, 2.61, 23.76], [1.58, 3.33, 24.93], [0.84, 0.68, 24.93], [4.05, 4.05, 26.09], [3.21, 1.4, 26.09], [2.42, 3.1, 26.7], [0.0, 0.45, 26.71], [0.8, 2.16, 27.32], [1.63, 4.81, 27.31], [4.02, 0.19, 28.51], [3.26, 2.86, 28.46], [1.68, 1.02, 29.6], [0.85, 3.67, 29.67], [0.1, 0.09, 30.25], [2.44, 2.7, 30.3], [3.34, 4.36, 30.97], [4.18, 1.85, 30.75], [1.1, 0.08, 31.99], [1.5, 0.15, 50.41], [3.95, 2.98, 50.21], [0.38, 1.52, 49.49], [2.71, 4.25, 49.27], [3.75, 0.58, 48.61], [1.44, 2.84, 48.35], [1.43, 0.2, 47.79], [3.72, 3.34, 47.44], [2.66, 1.58, 46.86], [0.39, 4.26, 46.51], [4.26, 0.8, 45.96], [1.71, 2.88, 45.52], [1.72, 0.24, 45.19], [4.29, 3.52, 44.71], [0.41, 1.58, 44.2], [2.63, 4.23, 43.83], [3.59, 0.86, 43.32], [1.31, 2.88, 42.78], [1.31, 0.23, 42.59], [3.59, 3.51, 42.06], [2.63, 1.57, 41.54], [0.41, 4.23, 41.18], [4.29, 0.86, 40.67], [1.73, 2.89, 40.13], [1.73, 0.23, 39.94], [4.29, 3.52, 39.41], [0.41, 1.58, 38.89], [2.63, 4.23, 38.53], [3.59, 0.86, 38.01], [1.31, 2.88, 37.49], [1.32, 0.21, 37.28], [3.58, 3.53, 36.72], [2.63, 1.57, 36.22], [0.41, 4.24, 35.88], [4.3, 0.88, 35.41], [1.71, 2.9, 34.86], [1.68, 0.22, 34.59], [4.3, 3.44, 33.97], [0.39, 1.61, 33.52], [2.65, 4.28, 33.26], [3.66, 0.66, 32.9], [1.73, 2.73, 32.17]], "largest_force_eV_per_A": 0.056}, "notes_on_the_results": {"warnings": ["Alone, the slab of RhF₃ has states deep in its gap, as a face that isn't fully reconstructed does. Its bare levels, the dipole and the work may therefore be far from a real surface's, and so may the line-up where the crystals hardly bond.", "ZrO₂'s bare levels, and so the dipole, are those of its partly filled plane, and may be far from a real surface's. So may the line-up, where the crystals hardly bond."]}, "run_times": ["structure search with the learned potential PET-MAD and D3 (98 atoms): 171 s on 16 vCPUs (AMD EPYC).", "r²SCAN+rVV10 potentials and edges of a bulk crystal in our DFT code, 2 runs (8 to 12 atoms): 4 to 8 s each on 16 vCPUs (AMD EPYC, Intel Xeon).", "HSE06 band edges of a bulk crystal in our DFT code, 2 runs (8 to 12 atoms): 6 to 8 s each on 16 vCPUs (AMD EPYC).", "r²SCAN+rVV10 relaxation of a slab in our DFT code, 3 runs (42 to 98 atoms): 63 to 386 s each on 16 vCPUs (Intel Xeon).", "r²SCAN+rVV10 single point of a slab in our DFT code, 3 runs (42 to 98 atoms): 43 to 122 s each on 16 vCPUs (Intel Xeon)."]}